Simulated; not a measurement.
{"material": "Fm-3m La(110) on Cmc2₁ BaMgF₄(010)", "family": "metals on semiconductors and insulators", "design": {"substrate": "BaMgF4", "film": "La Fm-3m", "fit": 1}, "method": "One abrupt interface between two stoichiometric slabs in vacuum, at 0 K, with the film strained to the substrate. Indices are on the axes of each space group's standard setting. Each crystal was relaxed beforehand in r²SCAN+rVV10 in VASP. The learned potential PET-MAD ranked its faces and endings, and with D3 chose the arrangement, and but for magnetic metals and some other magnets set the film's thinning and inner displacements and each slab's far face, which DFT holds as they are. r²SCAN+rVV10 in our DFT code (PAW, 480 eV, dipole correction) relaxed up to 6 Å on each side of the interface, and the same atoms of each slab alone, for up to three pairs of endings. The values are those of the pair with the highest work of separation less the cost of its two cuts, which is the potential's less what the bare slabs gain in DFT. Band edges are those of the unstrained bulk crystals in HSE06, plus any spin–orbit shift from r²SCAN in VASP, lined up by the atoms' potentials in each slab's middle, and followed to the interface along any field there.", "check_against_measurements": {"summary": "The barriers were compared with published measurements on 249 pairs, whatever face was measured and with a pair's two barriers related by its measured gap, and were 0.45 eV off for electrons and 0.53 for holes (root mean square), with the largest misses on wide gaps. Their differences between two substrates under one metal beat predicting none, though for electrons only narrowly without the gaps of over 5 eV, but those between two metals on one substrate didn't: they were 0.44 eV off against 0.38, though 70% of those measured at 0.2 eV or more had the right sign. The works were compared with those of 62 pairs, mostly from liquid drops on ceramics or glass and then raised by 28% (the median by which the solid metals' calculated surface energies exceed their liquids' measured surface tensions), and were 0.76 J/m² too high on average, most of all on nitrides, SiC and diamond, and their differences were worse than predicting none (1.04 against 0.54 J/m²). The dipole is unchecked. Where two metals' barriers were calculated to differ by 0.65 eV or more, the measured difference was typically a third of that, so a ranking of metals is the calculation's, and may not hold in real contacts. The 25 electron barriers that were calculated at 0.6 eV or less, with 1.5 eV or more for holes, were 0.5 eV too low on average. About a fifth of the library was added after this comparison: most of its magnets, ordered alloys and semimetals, every crystal of over 24 atoms, and those with Pr, Nd or a noble gas. Eleven electron barriers with those metals, seven of them Cr's, were then 0.77 eV off, or 0.43 without Cr on BN, which was 2.2 eV too low. Three more were stopped unfinished.", "properties": {"electron barrier": {"bar": "missed, with an error in a change of substrate of 0.63 eV, against a bar of 0.40 and 1.31 for predicting no change", "least_change_taken_as_resolved": "0.65 eV"}, "hole barrier": {"bar": "missed, with an error in a change of substrate of 0.80 eV, against a bar of 0.40 and 1.71 for predicting no change", "least_change_taken_as_resolved": "0.8 eV"}}, "failed": {"a barrier's change between two metals on one substrate": "an error of 0.44 eV, against a bar of 0.40 and 0.38 for predicting no change", "work of separation": "an error in a change of 1.04 J/m², against a bar of 0.45 and 0.54 for predicting no change"}}, "known_limit": "Against measurements of liquid metals on crystals with a gap, this method's works of separation did worse than predicting no change. They are those of ideal, clean faces, and can be many times the measured ones, above all on diamond, SiC and nitrides. Our DFT code often warns that a k-mesh, which is shifted off Γ, lacks the crystal's symmetry. For 107 bulk crystals with that warning, the HSE06 gaps were within 0.1 eV of VASP's. Its effect on the slabs is untested.", "warnings": ["Nothing tests how far the two crystals would react in time, or whether this interface could be grown. Other faces, endings or oxygen contents can give very different values."], "caution": "Some of these results are doubtful; see the notes after them.", "substrate": {"formula": "BaMgF4", "space_group": "Cmc2_1", "lattice_lengths_A": [4.108, 14.245, 5.765], "face": "(010)", "cells_in_the_ending": 1, "outer_planes_before_relaxing": "F, F at 0.4 Å, Ba at 0.7 Å, MgF at 1.6 Å", "on_the_relaxed_bare_face": "each element's outermost atom lies at a depth of 0.0 Å for F, 0.9 Å for Ba and 1.4 Å for Mg", "hse06_gap_eV": 9.46, "r2scan_rvv10_gap_without_spin_orbit_coupling_eV": 8.11, "spin_orbit_coupling_included": true, "bare_ionisation_energy_eV": 10.09, "bare_electron_affinity_eV": 0.62}, "film": {"formula": "La", "space_group": "Fm-3m", "lattice_lengths_A": [5.255, 5.255, 5.255], "face": "(110)", "cells_in_the_ending": 1, "outer_planes_before_relaxing": "La, La at 1.9 Å", "note": "The lattice lengths are the unstrained crystal's, and the bare levels the strained film's.", "bare_work_function_eV": 2.97}, "fit": "4 cells of La(110) on 3 of BaMgF₄(010), with [1-10] along [10-1], in 71.1 Å² and 136 atoms; the film is strained by −4.2% and −5.0% in the plane and +7.1% along its normal", "values": {"electron_barrier_eV": 1.53, "hole_barrier_eV": 7.94, "work_of_separation_J_per_m2": 0.76, "shortest_distance_across_A": 2.58, "interface_dipole_eV": 0.82}, "standard_errors": {}, "definitions": {"electron_barrier_eV": "The substrate's conduction edge less the Fermi level.", "hole_barrier_eV": "The Fermi level less the substrate's valence edge.", "work_of_separation_J_per_m2": "The energy to part the interface into two relaxed slabs, with the film still strained.", "shortest_distance_across_A": "The shortest distance between an atom of the substrate and one of the film.", "interface_dipole_eV": "How far joining raises the film's levels against the substrate's, from where a common vacuum level puts them."}, "search": ["the learned potential PET-MAD, with D3's dispersion, relaxed 32 placings, and has a work of separation of 0.87 J/m² for this one", "BaMgF₄ ends, before relaxing and in one cell of its face, in F, F at 0.4 Å, Ba at 0.7 Å, MgF at 1.6 Å"], "other_endings": [], "bonding": "shortest distance across 2.58 Å (La–F, the film's atom first); contacts within 1.17 times their covalent radii and 0.7 Å of both atoms' shortest: La–F 7.0 per nm² at 2.58–2.72 Å, La–Ba 1.4 per nm² at 4.52 Å", "structure": {"cell_A": [[4.108, 5.765, 0.0], [-8.217, 5.765, 0.0], [0.0, 0.0, 48.0]], "symbols": "F F Ba Mg F F F F Mg Ba F F F F Ba Mg F F F F Mg Ba F F F F Ba Mg F F F F Mg Ba F F F F Ba Mg F F F F Mg Ba F F F F Ba Mg F F F F Mg Ba F F F F Ba Mg F F F F Mg Ba F F F F Ba Mg F F F F Mg Ba F F F F Ba Mg F F F F Mg Ba F F F F Ba Mg F F F F Mg Ba F F La La La La La La La La La La La La La La La La La La La La La La La La La La La La", "substrate_atoms": 108, "positions_from_the_learned_potential_A": [[-2.05, 10.08, 7.39], [-2.05, 7.2, 7.77], [-4.11, 8.66, 8.26], [-6.16, 5.61, 8.84], [-4.11, 11.34, 9.01], [-2.05, 9.65, 9.92], [-2.05, 6.73, 10.47], [-4.11, 8.43, 11.3], [-2.05, 8.46, 11.44], [-4.11, 11.52, 12.27], [-2.05, 9.96, 12.63], [-2.05, 7.28, 12.99], [-4.11, 10.16, 14.52], [-0.0, 7.08, 14.88], [-2.05, 8.63, 15.24], [-4.11, 11.33, 16.07], [-6.16, 5.54, 16.19], [-4.11, 9.58, 17.0], [-4.11, 6.7, 17.63], [-2.05, 8.42, 18.44], [-4.11, 8.45, 18.56], [-6.16, 5.75, 19.39], [-4.11, 9.96, 19.75], [-0.0, 7.28, 20.12], [-6.16, 4.4, 21.64], [-2.05, 7.08, 22.01], [-4.1, 8.65, 22.23], [-6.12, 5.58, 23.18], [-4.1, 11.34, 23.31], [-2.15, 9.74, 24.38], [-2.1, 6.78, 24.73], [0.01, 8.41, 25.68], [-2.02, 8.42, 25.84], [-4.14, 5.72, 26.66], [-2.05, 9.87, 27.14], [-1.89, 7.02, 27.25], [2.05, 4.31, 7.39], [-6.16, 7.2, 7.77], [-0.0, 2.89, 8.26], [2.06, 5.61, 8.84], [-0.0, 5.57, 9.01], [2.05, 3.89, 9.92], [-6.16, 6.73, 10.47], [0.0, 2.66, 11.3], [-6.16, 8.46, 11.44], [0.0, 5.75, 12.27], [2.05, 4.2, 12.63], [-6.16, 7.28, 12.99], [0.0, 4.4, 14.52], [-4.11, 7.08, 14.88], [-6.16, 8.63, 15.24], [0.0, 5.57, 16.07], [2.05, 5.54, 16.19], [0.0, 3.82, 17.0], [0.0, 0.94, 17.63], [-6.16, 8.42, 18.44], [0.0, 2.69, 18.56], [2.05, 5.75, 19.39], [0.0, 4.2, 19.75], [-4.11, 7.28, 20.12], [2.05, 4.4, 21.64], [-6.16, 7.08, 22.01], [-0.01, 2.89, 22.23], [2.06, 5.59, 23.15], [0.01, 5.56, 23.34], [2.1, 4.0, 24.36], [-6.12, 6.78, 24.74], [-4.12, 8.4, 25.85], [-6.19, 8.43, 25.82], [-4.08, 11.3, 26.09], [2.04, 4.19, 27.06], [-6.39, 7.12, 27.26], [-2.05, 4.31, 7.39], [2.05, 7.2, 7.77], [-4.11, 2.89, 8.26], [-2.05, 5.61, 8.84], [-4.11, 5.57, 9.01], [-2.05, 3.89, 9.92], [2.05, 6.73, 10.47], [0.0, 8.43, 11.3], [-2.05, 2.69, 11.44], [-4.11, 5.75, 12.27], [-2.05, 4.2, 12.63], [-2.05, 1.51, 12.99], [-4.11, 4.4, 14.52], [-0.0, 1.32, 14.88], [-2.05, 2.87, 15.24], [-4.11, 5.57, 16.07], [-2.05, 5.54, 16.19], [-4.11, 3.82, 17.0], [0.0, 6.7, 17.63], [-2.05, 2.66, 18.44], [0.0, 8.45, 18.56], [-2.05, 5.75, 19.39], [-4.11, 4.2, 19.75], [-0.0, 1.51, 20.12], [-2.05, 4.4, 21.64], [2.05, 7.08, 22.01], [-0.0, 8.64, 22.24], [-2.11, 5.59, 23.18], [-4.12, 5.5, 23.32], [-2.0, 3.97, 24.33], [2.06, 6.77, 24.7], [-0.0, 2.69, 25.65], [-2.06, 2.65, 25.77], [-0.0, 5.56, 26.09], [-2.09, 4.1, 27.09], [2.04, 7.1, 27.26], [-2.94, 4.26, 40.61], [0.14, 4.24, 38.87], [-2.92, 4.28, 36.88], [0.16, 4.29, 34.98], [-3.09, 4.47, 32.79], [-0.06, 3.85, 31.73], [-2.6, 2.91, 29.35], [-7.04, 7.14, 40.61], [-3.97, 7.13, 38.87], [-7.03, 7.16, 36.88], [-3.95, 7.18, 34.98], [-7.21, 6.28, 32.97], [-4.23, 6.78, 30.95], [-7.21, 7.15, 29.68], [-0.88, 7.14, 40.61], [-1.91, 1.36, 38.87], [-0.87, 7.16, 36.88], [-1.89, 1.41, 34.98], [-1.33, 7.59, 33.0], [1.69, 6.86, 31.85], [-1.38, 6.45, 29.75], [-4.99, 10.03, 40.61], [-6.02, 4.24, 38.87], [-4.98, 10.04, 36.88], [-6.0, 4.29, 34.98], [-5.0, 9.48, 32.95], [-2.19, 9.76, 29.87], [2.4, 4.88, 29.54]], "relaxed_positions_A": [[-2.05, 10.08, 7.39], [-2.05, 7.2, 7.77], [-4.11, 8.66, 8.26], [-6.16, 5.61, 8.84], [-4.11, 11.34, 9.01], [-2.05, 9.65, 9.92], [-2.05, 6.73, 10.47], [-4.11, 8.43, 11.3], [-2.05, 8.46, 11.44], [-4.11, 11.52, 12.27], [-2.05, 9.96, 12.63], [-2.05, 7.28, 12.99], [-4.11, 10.16, 14.52], [0.0, 7.08, 14.88], [-2.05, 8.63, 15.24], [-4.11, 11.33, 16.07], [-6.16, 5.54, 16.19], [-4.11, 9.58, 17.0], [-4.11, 6.7, 17.63], [-2.05, 8.42, 18.44], [-4.11, 8.45, 18.56], [-6.16, 5.75, 19.39], [-4.11, 9.96, 19.75], [0.0, 7.28, 20.12], [-6.16, 4.4, 21.64], [-2.05, 7.08, 22.01], [-4.1, 8.62, 22.35], [-6.12, 5.57, 23.21], [-4.08, 11.33, 23.3], [-2.15, 9.52, 24.09], [-2.17, 6.68, 24.82], [0.01, 8.22, 25.36], [-1.96, 8.45, 25.75], [-4.15, 6.06, 27.25], [-1.82, 10.14, 26.61], [-1.75, 7.25, 27.34], [2.05, 4.31, 7.39], [-6.16, 7.2, 7.77], [-0.0, 2.89, 8.26], [2.06, 5.61, 8.84], [-0.0, 5.57, 9.01], [2.05, 3.89, 9.92], [-6.16, 6.73, 10.47], [0.0, 2.66, 11.3], [-6.16, 8.46, 11.44], [0.0, 5.75, 12.27], [2.05, 4.2, 12.63], [-6.16, 7.28, 12.99], [0.0, 4.4, 14.52], [-4.11, 7.08, 14.88], [-6.16, 8.63, 15.24], [0.0, 5.57, 16.07], [2.05, 5.54, 16.19], [0.0, 3.82, 17.0], [0.0, 0.94, 17.63], [-6.16, 8.42, 18.44], [0.0, 2.69, 18.56], [2.05, 5.75, 19.39], [0.0, 4.2, 19.75], [-4.11, 7.28, 20.12], [2.05, 4.4, 21.64], [-6.16, 7.08, 22.01], [-0.0, 2.87, 22.37], [2.07, 5.58, 23.17], [0.0, 5.55, 23.35], [2.11, 3.91, 24.25], [-6.14, 6.81, 24.75], [-4.1, 8.48, 25.86], [-6.17, 8.49, 25.81], [-4.02, 11.39, 26.22], [2.11, 4.28, 27.01], [-6.46, 7.32, 27.34], [-2.05, 4.31, 7.39], [2.05, 7.2, 7.77], [-4.11, 2.89, 8.26], [-2.05, 5.61, 8.84], [-4.11, 5.57, 9.01], [-2.05, 3.89, 9.92], [2.05, 6.73, 10.47], [0.0, 8.43, 11.3], [-2.05, 2.69, 11.44], [-4.11, 5.75, 12.27], [-2.05, 4.2, 12.63], [-2.05, 1.51, 12.99], [-4.11, 4.4, 14.52], [0.0, 1.32, 14.88], [-2.05, 2.87, 15.24], [-4.11, 5.57, 16.07], [-2.05, 5.54, 16.19], [-4.11, 3.82, 17.0], [0.0, 6.7, 17.63], [-2.05, 2.66, 18.44], [0.0, 8.45, 18.56], [-2.05, 5.75, 19.39], [-4.11, 4.2, 19.75], [0.0, 1.51, 20.12], [-2.05, 4.4, 21.64], [2.05, 7.08, 22.01], [-0.01, 8.64, 22.38], [-2.12, 5.58, 23.22], [-4.12, 5.52, 23.19], [-2.01, 3.84, 24.15], [2.14, 6.71, 24.73], [-0.02, 2.78, 25.61], [-2.12, 2.67, 25.7], [-0.03, 5.58, 26.24], [-2.27, 4.19, 26.92], [2.0, 7.25, 27.24], [-3.16, 4.19, 41.04], [-0.08, 4.17, 39.31], [-3.15, 4.2, 37.32], [-0.06, 4.22, 35.42], [-3.22, 4.43, 33.21], [-0.08, 4.28, 31.75], [-2.52, 3.09, 29.31], [-7.27, 7.07, 41.04], [-4.19, 7.05, 39.31], [-7.26, 7.09, 37.32], [-4.17, 7.1, 35.42], [-7.27, 6.95, 33.52], [-4.2, 7.2, 31.63], [-7.19, 7.55, 29.81], [-1.11, 7.07, 41.04], [-2.14, 1.29, 39.31], [-1.1, 7.09, 37.32], [-2.12, 1.34, 35.42], [-1.1, 7.33, 33.46], [2.07, 7.08, 31.91], [-1.21, 6.95, 29.86], [-5.22, 9.96, 41.04], [-6.25, 4.17, 39.31], [-5.2, 9.97, 37.32], [-6.23, 4.22, 35.42], [-5.13, 9.84, 33.45], [-2.2, 10.11, 31.32], [2.58, 4.84, 29.63]], "largest_force_eV_per_A": 0.076}, "notes_on_the_results": {"warnings": ["The joined cell has rearranged, moving an atom of La in La by 1.3 Å, and another search could end elsewhere.", "Alone, the slab of La has rearranged, moving an atom of La by 1.5 Å. Its bare levels are that slab's, and the work is measured against it."]}, "run_times": ["structure search with the learned potential PET-MAD and D3 (136 atoms): 404 s on 16 vCPUs (AMD EPYC).", "r²SCAN+rVV10 potentials and edges of a bulk crystal in our DFT code (12 atoms): 6 s on 16 vCPUs (AMD EPYC).", "HSE06 band edges of a bulk crystal in our DFT code (12 atoms): 13 s on 16 vCPUs (AMD EPYC).", "r²SCAN+rVV10 relaxation of a slab in our DFT code, 4 runs (28 to 136 atoms): 85 to 765 s each on 16 vCPUs (AMD EPYC).", "r²SCAN+rVV10 single point of a slab in our DFT code, 3 runs (28 to 136 atoms): 57 to 423 s each on 16 vCPUs (AMD EPYC)."]}